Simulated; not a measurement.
{"material": "Fd-3m Ca₂Ta₂O₇(100) on R-3m BaGeF₆(10-10)", "family": "junctions of semiconductors and insulators", "design": {"substrate": "BaGeF6", "film": "Ca2Ta2O7", "fit": 1}, "method": "One abrupt interface between two stoichiometric slabs in vacuum, at 0 K, with the film strained to the substrate. Indices are on the axes of each space group's standard setting. Each crystal was relaxed beforehand in r²SCAN+rVV10 in VASP. The learned potential PET-MAD ranked its faces and endings, and with D3 chose the arrangement, and but for magnetic metals and some other magnets set the film's thinning and inner displacements and each slab's far face, which DFT holds as they are. r²SCAN+rVV10 in our DFT code (PAW, 480 eV, dipole correction) relaxed up to 6 Å on each side of the interface, and the same atoms of each slab alone, for up to three pairs of endings. The values are those of the pair with the highest work of separation less the cost of its two cuts, which is the potential's less what the bare slabs gain in DFT. Band edges are those of the unstrained bulk crystals in HSE06, plus any spin–orbit shift from r²SCAN in VASP, lined up by the atoms' potentials in each slab's middle, and followed to the interface along any field there.", "check_against_measurements": {"summary": "The valence offsets were compared with published measurements on 103 pairs, whatever face was measured, and the conduction offsets on 40, many of them derived from measured gaps. They were 0.91 and 0.93 eV off (root mean square). Half of the valence offsets were within 0.38 eV, but 19 missed by over 1 eV, and the worst by 3.9 eV. Sorted afterwards, those with a face that is said to be made neutral by a partly filled plane, or with a warning of a field, did no better than predicting no change, and those with a gap of over 6 eV were about 1.2 eV off. The work and the dipole are unchecked. About a fifth of the library was added after this comparison: most of its magnets, ordered alloys and semimetals, every crystal of over 24 atoms, and those with Pr, Nd or a noble gas.", "properties": {"valence offset": {"bar": "missed, with a mean error in a change of 0.92 eV, against a bar of 0.35 and 1.76 for predicting no change", "least_change_taken_as_resolved": "0.95 eV"}, "conduction offset": {"bar": "missed, with a mean error in a change of 0.70 eV, against a bar of 0.35 and 1.42 for predicting no change", "least_change_taken_as_resolved": "0.95 eV"}}}, "warnings": ["Nothing tests whether the two crystals would react, or whether this interface could be grown. Other faces, endings or oxygen contents can give very different values."], "caution": "Some of these results are doubtful; see the notes after them.", "substrate": {"formula": "BaGeF6", "space_group": "R-3m", "lattice_lengths_A": [7.271, 7.271, 7.058], "face": "(10-10)", "cells_in_the_ending": 1, "outer_planes_before_relaxing": "F, F₂ at 0.7 Å, BaGe at 1.4 Å, F₃ at 2.1 Å", "hse06_gap_eV": 8.56, "r2scan_rvv10_gap_without_spin_orbit_coupling_eV": 7.0, "spin_orbit_coupling_included": true, "bare_ionisation_energy_eV": 10.75, "bare_electron_affinity_eV": 2.2}, "film": {"formula": "Ca2Ta2O7", "space_group": "Fd-3m", "lattice_lengths_A": [10.412, 10.412, 10.412], "face": "(100)", "cells_in_the_ending": 1, "outer_planes_before_relaxing": "O, CaTa at 1.3 Å, O at 2.0 Å, O₄ at 2.6 Å", "note": "The lattice lengths are the unstrained crystal's, and the bare levels the strained film's.", "hse06_gap_eV": 3.71, "r2scan_rvv10_gap_without_spin_orbit_coupling_eV": 2.78, "spin_orbit_coupling_included": true, "bare_ionisation_energy_eV": 6.48, "bare_electron_affinity_eV": 2.77}, "fit": "1 cell of Ca₂Ta₂O₇(100) on 1 of BaGeF₆(10-10), with [01-1] along [0001], in 51.3 Å² and 149 atoms; the film is strained by −1.2% and −4.1% in the plane and +2.0% along its normal", "values": {"valence_offset_eV": 5.44, "conduction_offset_eV": 0.6, "work_of_separation_J_per_m2": 0.71, "shortest_distance_across_A": 2.25, "interface_dipole_eV": 1.17, "alignment": "staggered (type II), with the lower conduction edge in BaGeF₆ and the higher valence edge in Ca₂Ta₂O₇"}, "standard_errors": {}, "definitions": {"valence_offset_eV": "The film's valence edge less the substrate's.", "conduction_offset_eV": "The film's conduction edge less the substrate's.", "work_of_separation_J_per_m2": "The energy to part the interface into two relaxed slabs, with the film still strained.", "shortest_distance_across_A": "The shortest distance between an atom of the substrate and one of the film.", "interface_dipole_eV": "How far joining raises the film's levels against the substrate's, from where a common vacuum level puts them."}, "search": ["the learned potential PET-MAD, with D3's dispersion, relaxed 32 placings, and has a work of separation of 0.87 J/m² for this one", "BaGeF₆ ends, before relaxing and in one cell of its face, in F, F₂ at 0.7 Å, BaGe at 1.4 Å, F₃ at 2.1 Å", "Ca₂Ta₂O₇ ends, before relaxing and in one cell of its face, in O, CaTa at 1.3 Å, O at 2.0 Å, O₄ at 2.6 Å"], "other_endings": [], "bonding": "shortest distance across 2.25 Å (Ta–F, the film's atom first); contacts within 1.17 times their covalent radii and 0.7 Å of both atoms' shortest: Ta–F 1.9 per nm² at 2.25 Å, Ca–F 1.9 per nm² at 2.43 Å, O–Ba 1.9 per nm² at 2.47 Å", "structure": {"cell_A": [[7.058, 0.0, 0.0], [0.0, 7.271, 0.0], [0.0, 0.0, 56.0]], "symbols": "F F F Ba Ge F F F F F F Ba Ge F F F F F F Ba Ge F F F F F F Ba Ge F F F F F F Ba Ge F F F F F F Ba Ge F F F F F F Ba Ge F F F F F F Ba Ge F F F F F F Ba Ge F F F O Ca Ta O O O O O O Ca Ca Ta Ta O O O O O O O Ca Ca Ta Ta O O O O O O O Ca Ca Ta Ta O O O O O O O Ca Ca Ta Ta O O O O O O O Ca Ca Ta Ta O O O O O O O Ca Ca Ta Ta O O O O O O Ca Ta O", "substrate_atoms": 72, "positions_from_the_learned_potential_A": [[4.66, 7.27, 7.52], [6.94, 1.23, 8.2], [6.95, 6.05, 8.19], [2.26, 0.0, 9.06], [5.84, 0.0, 8.86], [0.05, 3.64, 9.67], [4.77, 5.99, 9.63], [4.76, 1.27, 9.64], [2.27, 4.87, 10.23], [2.27, 2.41, 10.22], [6.87, 0.0, 10.39], [4.77, 3.64, 11.06], [1.19, 3.64, 11.01], [2.44, 0.0, 11.75], [0.18, 2.38, 11.81], [0.18, 4.9, 11.82], [4.59, 1.24, 12.46], [4.6, 6.03, 12.46], [2.34, 3.64, 12.41], [7.04, 0.0, 13.14], [3.52, 7.27, 13.2], [4.8, 3.64, 13.84], [2.45, 6.02, 13.91], [2.45, 1.25, 13.91], [6.96, 4.89, 14.56], [6.96, 2.38, 14.56], [4.61, 0.0, 14.63], [2.35, 3.64, 15.29], [5.88, 3.64, 15.29], [0.1, 0.0, 15.94], [4.8, 2.38, 16.01], [4.8, 4.89, 16.01], [2.26, 1.25, 16.66], [2.26, 6.02, 16.66], [6.96, 3.64, 16.73], [4.71, 0.0, 17.38], [1.18, 0.0, 17.38], [2.45, 3.64, 18.04], [0.1, 6.02, 18.11], [0.1, 1.25, 18.11], [4.61, 4.89, 18.76], [4.61, 2.38, 18.76], [2.26, 0.0, 18.83], [0.0, 3.64, 19.48], [3.53, 3.64, 19.48], [4.8, 0.0, 20.13], [2.45, 2.38, 20.21], [2.45, 4.89, 20.21], [6.96, 1.25, 20.86], [6.96, 6.02, 20.86], [4.61, 3.64, 20.93], [2.36, 0.02, 21.53], [5.89, 7.26, 21.56], [0.05, 3.73, 22.36], [4.81, 6.02, 22.32], [4.83, 1.22, 22.36], [2.14, 5.03, 23.15], [2.25, 2.5, 22.88], [7.01, 7.22, 22.99], [4.65, 3.64, 23.66], [1.16, 3.63, 23.77], [2.56, 0.53, 24.8], [0.12, 2.31, 24.39], [0.02, 4.75, 24.65], [4.83, 1.34, 25.44], [4.46, 6.08, 25.12], [2.29, 3.55, 25.14], [0.1, 7.21, 25.64], [3.7, 0.1, 26.11], [2.44, 6.38, 26.84], [3.17, 1.49, 27.29], [4.94, 6.99, 27.36], [3.59, 4.71, 48.48], [3.68, 6.8, 47.17], [3.51, 3.54, 47.1], [1.87, 2.96, 46.71], [2.14, 7.17, 45.87], [3.78, 4.85, 45.79], [4.69, 2.07, 46.51], [6.76, 4.7, 45.88], [5.29, 7.05, 45.4], [1.6, 1.66, 44.74], [1.69, 5.33, 44.7], [5.48, 5.18, 44.74], [5.11, 1.54, 44.66], [5.24, 3.37, 43.96], [1.7, 3.46, 43.39], [3.73, 1.26, 43.48], [6.66, 5.66, 43.29], [6.62, 1.19, 43.52], [3.93, 5.68, 43.28], [1.69, 7.14, 42.8], [7.02, 3.5, 42.03], [3.47, 3.48, 42.08], [3.46, 7.02, 42.08], [7.0, 7.12, 42.03], [5.23, 7.12, 41.28], [5.23, 3.49, 40.71], [3.08, 5.72, 40.73], [0.32, 1.26, 40.73], [0.33, 5.71, 40.74], [3.08, 1.27, 40.74], [1.7, 3.49, 40.13], [5.23, 5.31, 39.4], [5.23, 1.68, 39.4], [1.7, 1.68, 39.4], [1.7, 5.31, 39.4], [1.7, 7.13, 38.67], [5.23, 7.13, 38.09], [0.32, 4.9, 38.07], [3.08, 2.08, 38.07], [3.08, 4.9, 38.06], [0.33, 2.08, 38.06], [5.23, 3.49, 37.52], [3.47, 7.12, 36.74], [7.0, 7.13, 36.74], [7.0, 3.49, 36.74], [3.47, 3.49, 36.74], [1.7, 3.49, 35.97], [1.7, 7.13, 35.4], [6.61, 2.09, 35.42], [3.85, 4.9, 35.42], [3.86, 2.08, 35.43], [6.61, 4.91, 35.43], [5.23, 7.13, 34.82], [1.7, 1.67, 34.06], [1.69, 5.3, 34.09], [5.24, 5.31, 34.08], [5.34, 1.68, 34.05], [5.21, 3.5, 33.41], [1.71, 3.48, 32.79], [3.84, 1.42, 32.67], [6.65, 5.66, 32.82], [6.64, 1.21, 32.82], [3.89, 5.67, 32.63], [1.78, 7.12, 32.32], [0.03, 3.49, 31.28], [3.49, 3.59, 31.44], [3.56, 7.26, 31.55], [0.08, 6.87, 31.36], [5.28, 7.02, 30.75], [5.18, 3.05, 30.25], [0.41, 1.22, 30.24], [0.64, 5.59, 30.27], [2.99, 0.47, 29.8], [2.02, 3.28, 29.51], [5.42, 1.41, 28.99], [1.68, 1.65, 28.89], [0.34, 1.55, 27.61]], "relaxed_positions_A": [[4.66, 7.27, 7.52], [6.94, 1.23, 8.2], [6.95, 6.05, 8.19], [2.26, 0.0, 9.06], [5.84, 0.0, 8.86], [0.05, 3.64, 9.67], [4.77, 5.99, 9.63], [4.76, 1.27, 9.64], [2.27, 4.87, 10.23], [2.27, 2.41, 10.22], [6.87, 0.0, 10.39], [4.77, 3.64, 11.06], [1.19, 3.64, 11.01], [2.44, 0.0, 11.75], [0.18, 2.38, 11.81], [0.18, 4.9, 11.82], [4.59, 1.24, 12.46], [4.6, 6.03, 12.46], [2.34, 3.64, 12.41], [7.04, 0.0, 13.14], [3.52, 7.27, 13.2], [4.8, 3.64, 13.84], [2.45, 6.02, 13.91], [2.45, 1.25, 13.91], [6.96, 4.89, 14.56], [6.96, 2.38, 14.56], [4.61, 0.0, 14.63], [2.35, 3.64, 15.29], [5.88, 3.64, 15.29], [0.1, 0.0, 15.94], [4.8, 2.38, 16.01], [4.8, 4.89, 16.01], [2.26, 1.25, 16.66], [2.26, 6.02, 16.66], [6.96, 3.64, 16.73], [4.71, 0.0, 17.38], [1.18, 0.0, 17.38], [2.45, 3.64, 18.04], [0.1, 6.02, 18.11], [0.1, 1.25, 18.11], [4.61, 4.89, 18.76], [4.61, 2.38, 18.76], [2.26, 0.0, 18.83], [0.0, 3.64, 19.48], [3.53, 3.64, 19.48], [4.8, 0.0, 20.13], [2.45, 2.38, 20.21], [2.45, 4.89, 20.21], [6.96, 1.25, 20.86], [6.96, 6.02, 20.86], [4.61, 3.64, 20.93], [2.36, 0.02, 21.61], [5.89, 7.26, 21.57], [0.07, 3.7, 22.28], [4.81, 6.02, 22.3], [4.83, 1.23, 22.33], [2.15, 5.0, 23.07], [2.26, 2.48, 22.83], [6.98, 7.22, 23.0], [4.67, 3.62, 23.69], [1.17, 3.61, 23.72], [2.51, 0.42, 24.62], [0.13, 2.29, 24.33], [0.03, 4.74, 24.55], [4.76, 1.32, 25.26], [4.46, 6.05, 25.03], [2.3, 3.55, 25.08], [0.06, 7.18, 25.67], [3.64, 0.09, 25.98], [2.42, 6.33, 26.7], [3.04, 1.49, 27.05], [4.88, 7.06, 27.25], [3.57, 4.76, 48.34], [3.66, 6.86, 47.03], [3.5, 3.6, 46.96], [1.85, 3.02, 46.57], [2.12, 7.23, 45.73], [3.76, 4.9, 45.65], [4.67, 2.13, 46.37], [6.74, 4.76, 45.74], [5.27, 7.1, 45.26], [1.58, 1.72, 44.6], [1.67, 5.39, 44.56], [5.46, 5.23, 44.6], [5.09, 1.6, 44.52], [5.22, 3.42, 43.82], [1.68, 3.52, 43.25], [3.71, 1.32, 43.34], [6.64, 5.71, 43.15], [6.6, 1.25, 43.38], [3.91, 5.74, 43.14], [1.67, 7.19, 42.66], [7.0, 3.55, 41.89], [3.46, 3.53, 41.94], [3.44, 7.08, 41.93], [6.98, 7.17, 41.89], [5.21, 7.18, 41.14], [5.21, 3.55, 40.57], [3.06, 5.78, 40.59], [0.3, 1.32, 40.59], [0.31, 5.77, 40.6], [3.06, 1.33, 40.6], [1.68, 3.55, 39.99], [5.21, 5.37, 39.26], [5.21, 1.73, 39.26], [1.68, 1.73, 39.26], [1.68, 5.37, 39.26], [1.68, 7.18, 38.53], [5.21, 7.19, 37.95], [0.3, 4.96, 37.93], [3.06, 2.14, 37.93], [3.06, 4.96, 37.92], [0.31, 2.14, 37.92], [5.21, 3.55, 37.38], [3.45, 7.18, 36.6], [6.98, 7.19, 36.6], [6.98, 3.55, 36.6], [3.45, 3.55, 36.6], [1.68, 3.55, 35.83], [1.68, 7.19, 35.26], [6.59, 2.14, 35.28], [3.83, 4.95, 35.28], [3.84, 2.14, 35.29], [6.59, 4.96, 35.29], [5.21, 7.18, 34.68], [1.67, 1.73, 33.95], [1.66, 5.35, 33.97], [5.22, 5.37, 33.97], [5.31, 1.74, 33.93], [5.2, 3.56, 33.25], [1.69, 3.55, 32.65], [3.82, 1.47, 32.52], [6.63, 5.72, 32.67], [6.6, 1.26, 32.68], [3.87, 5.75, 32.49], [1.75, 7.2, 32.16], [-0.03, 3.58, 31.2], [3.46, 3.66, 31.32], [3.52, 7.31, 31.42], [0.04, 6.94, 31.23], [5.25, 7.1, 30.59], [5.16, 3.15, 30.11], [0.38, 1.33, 30.14], [0.61, 5.68, 30.11], [2.98, 0.59, 29.63], [2.01, 3.36, 29.33], [5.37, 1.5, 28.9], [1.63, 1.72, 28.79], [0.29, 1.57, 27.48]], "largest_force_eV_per_A": 0.079}, "notes_on_the_results": {"known_limit": "An outer plane is only partly filled on Ca₂Ta₂O₇(100) (which keeps O of a plane of O₅) and BaGeF₆(10-10) (which keeps F of a plane of F₃). Such a face's bare levels may be far from a real surface's, and so may the line-up where the crystals hardly bond. The comparison with measurements didn't count these among its partly filled polar planes. Our DFT code often warns that a k-mesh, which is shifted off Γ, lacks the crystal's symmetry. For 107 bulk crystals with that warning, the HSE06 gaps were within 0.1 eV of VASP's. Its effect on the slabs is untested.", "warnings": ["In the slab of Ca₂Ta₂O₇, the elements' potentials have shifted from the bulk's by amounts that differ by 0.31 eV, and their mean places its edges.", "Alone, the slab of Ca₂Ta₂O₇ has rearranged, moving an atom of O by 2.7 Å. Its bare levels are that slab's, and the work is measured against it."]}, "run_times": ["structure search with the learned potential PET-MAD and D3 (149 atoms): 436 s on 16 vCPUs (Intel Xeon).", "r²SCAN+rVV10 potentials and edges of a bulk crystal in our DFT code, 2 runs (8 to 22 atoms): 5 to 8 s each on 16 vCPUs (AMD EPYC).", "HSE06 band edges of a bulk crystal in our DFT code (8 atoms): 10 s on 16 vCPUs (Intel Xeon).", "HSE06 band edges of a bulk crystal in our DFT code (22 atoms): 15 s on 60 vCPUs (Intel Xeon).", "r²SCAN+rVV10 relaxation of a slab in our DFT code, 3 runs (72 to 149 atoms): 31 to 492 s each on 16 vCPUs (AMD EPYC, Intel Xeon).", "r²SCAN+rVV10 single point of a slab in our DFT code, 3 runs (72 to 149 atoms): 57 to 238 s each on 16 vCPUs (AMD EPYC, Intel Xeon)."]}